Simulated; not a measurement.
{"formula": "La7Ag2Te2", "space_group": "Imm2", "property": "a calculation that gave no result", "of": {"calculation": "the analysis of the shells"}, "method": {"name": "the analysis of the shells, for the crystal as relaxed in r²SCAN", "program": "dft"}, "notes": ["The remaining notes are on the crystal's structure and ground state.", "r²SCAN can give a metal moments that are too large, or that the real one lacks, and can choose the wrong order."], "caution": "The crystal's structure or ground state is in some doubt; see the notes after the results.", "structure": {"cell": {"a": 4.256, "b": 17.106, "c": 10.2}, "sites": [["La", "2a", 0, 0, 0], ["La", "4d", 0, 0.119, 0.4104], ["La", "4d", 0, 0.317, 0.6149], ["La", "4d", 0, 0.3589, 0.2451], ["Ag", "4d", 0, 0.2411, 0.9178], ["Te", "2a", 0, 0, 0.6717], ["Te", "2b", 0, 0.5, 0.7534]], "relaxed_in": "r²SCAN", "starting_structure": "a guess, made by putting other elements into another crystal's structure, and relaxing or resizing it with learned potentials"}, "ground_state": {"method": "r²SCAN", "program": "dft", "energy_above_hull_meV_per_atom": 40, "magnetic_order": "antiferromagnetic"}, "notes_on_the_results": {"notes": ["The DFT code has no result, since this run didn't finish.", "The remaining notes are on the crystal's structure and ground state.", "In its magnetic order, a distortion strains the crystal by up to 0.3% and shifts atoms by up to 0.06 Å, which is averaged out in the structure that is given."]}, "run_times": {"this_calculation": ["r²SCAN single point with density of states, with its SCF unconverged (22 atoms, 9×9×9 k-mesh, 16×16×16 k-mesh for the density of states, spin-polarised): 4.7 h on 32 vCPUs (AMD EPYC).", "r²SCAN single point with density of states, out of memory (22 atoms, 9×9×9 k-mesh, 16×16×16 k-mesh for the density of states, spin-polarised): 8 s on 32 vCPUs (AMD EPYC).", "r²SCAN single point with density of states, unfinished (22 atoms, 9×9×9 k-mesh, 16×16×16 k-mesh for the density of states, spin-polarised): 7.1 h on 32 vCPUs (AMD EPYC).", "Together these used 376 vCPU-hours."]}}